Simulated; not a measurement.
{"material": "I4/mmm Bi₂O₂Te(112) on P2₁/c Bi₂O₃(010)", "family": "junctions of semiconductors and insulators", "design": {"substrate": "Bi2O3", "film": "Bi2O2Te", "fit": 1}, "method": "One abrupt interface between two stoichiometric slabs in vacuum, at 0 K, with the film strained to the substrate. Indices are on the axes of each space group's standard setting. Each crystal was relaxed beforehand in r²SCAN+rVV10 in VASP. The learned potential PET-MAD ranked its faces and endings, and with D3 chose the arrangement, and but for magnetic metals and some other magnets set the film's thinning and inner displacements and each slab's far face, which DFT holds as they are. r²SCAN+rVV10 in our DFT code (PAW, 480 eV, dipole correction) relaxed up to 6 Å on each side of the interface, and the same atoms of each slab alone, for up to three pairs of endings. The values are those of the pair with the highest work of separation less the cost of its two cuts, which is the potential's less what the bare slabs gain in DFT. Band edges are those of the unstrained bulk crystals in HSE06, plus any spin–orbit shift, lined up by the atoms' potentials in each slab's middle, and followed to the interface along any field there. The spin–orbit shifts of Bi₂O₃ and Bi₂O₂Te are HSE06's own, on that build. They're how far the whole zone's edges move, against the mean potential, when the coupling is turned on. A bare slab's levels follow its field only until a band edge reaches the Fermi level, but the dipole follows it all the way, as the joined cell's levels do.", "check_against_measurements": {"summary": "The valence offsets were compared with published measurements on 103 pairs, whatever face was measured, and the conduction offsets on 40, many of them derived from measured gaps. They were 0.91 and 0.93 eV off (root mean square). Half of the valence offsets were within 0.38 eV, but 19 missed by over 1 eV, and the worst by 3.9 eV. Sorted afterwards, those with a face that is said to be made neutral by a partly filled plane, or with a warning of a field, did no better than predicting no change, and those with a gap of over 6 eV were about 1.2 eV off. The work and the dipole are unchecked. About a fifth of the library was added after this comparison: most of its magnets, ordered alloys and semimetals, every crystal of over 24 atoms, and those with Pr, Nd or a noble gas.", "properties": {"valence offset": {"bar": "missed, with a mean error in a change of 0.92 eV, against a bar of 0.35 and 1.76 for predicting no change", "least_change_taken_as_resolved": "0.95 eV"}, "conduction offset": {"bar": "missed, with a mean error in a change of 0.70 eV, against a bar of 0.35 and 1.42 for predicting no change", "least_change_taken_as_resolved": "0.95 eV"}}}, "known_limit": "Our DFT code often warns that a k-mesh, which is shifted off Γ, lacks the crystal's symmetry. For 107 bulk crystals with that warning, the HSE06 gaps were within 0.1 eV of VASP's. Its effect on the slabs is untested.", "warnings": ["Nothing tests how far the two crystals would react in time, or whether this interface could be grown. Other faces, endings or oxygen contents can give very different values."], "caution": "Some of these results are doubtful; see the notes after them.", "substrate": {"formula": "Bi2O3", "space_group": "P2_1/c", "lattice_lengths_A": [5.869, 8.058, 7.445], "face": "(010)", "cells_in_the_ending": 1, "outer_planes_before_relaxing": "BiO, BiO₂ at 1.3 Å, BiO₂ at 2.0 Å", "on_the_relaxed_bare_face": "each element's outermost atom lies at a depth of 0.0 Å for O and 0.1 Å for Bi", "hse06_gap_eV": 2.94, "r2scan_rvv10_gap_without_spin_orbit_coupling_eV": 2.6, "spin_orbit_coupling_included": true, "bare_ionisation_energy_eV": 5.73, "bare_electron_affinity_eV": 2.79}, "film": {"formula": "Bi2O2Te", "space_group": "I4/mmm", "lattice_lengths_A": [3.98, 3.98, 12.696], "face": "(112)", "cells_in_the_ending": 1, "outer_planes_before_relaxing": "Bi, O₂Te at 0.8 Å, Bi at 1.6 Å, Bi at 2.6 Å", "on_the_relaxed_bare_face": "each element's outermost atom lies at a depth of 0.0 Å for Bi, 0.3 Å for Te and 0.4 Å for O", "note": "The lattice lengths are the unstrained crystal's, and the bare levels the strained film's.", "hse06_gap_eV": 0.1, "r2scan_rvv10_gap_without_spin_orbit_coupling_eV": 0.18, "spin_orbit_coupling_included": true, "bare_ionisation_energy_eV": null, "bare_electron_affinity_eV": null}, "fit": "2 cells of Bi₂O₂Te(112) on 2 of Bi₂O₃(010), with [1-10] along [100], in 80.6 Å² and 190 atoms; the film is strained by +4.3% and −1.1% in the plane and −0.8% along its normal", "values": {"valence_offset_eV": 1.76, "conduction_offset_eV": -1.08, "work_of_separation_J_per_m2": 0.67, "shortest_distance_across_A": 2.21, "interface_dipole_eV": 0.67, "alignment": "straddling (type I), with the lower conduction edge in Bi₂O₂Te and the higher valence edge in Bi₂O₂Te"}, "standard_errors": {}, "definitions": {"valence_offset_eV": "The film's valence edge less the substrate's.", "conduction_offset_eV": "The film's conduction edge less the substrate's.", "work_of_separation_J_per_m2": "The energy to part the interface into two relaxed slabs, with the film still strained.", "shortest_distance_across_A": "The shortest distance between an atom of the substrate and one of the film.", "interface_dipole_eV": "How far joining raises the film's levels against the substrate's, from where a common vacuum level puts them."}, "search": ["the learned potential PET-MAD, with D3's dispersion, relaxed 32 placings, and has a work of separation of 0.70 J/m² for this one", "Bi₂O₃ ends, before relaxing and in one cell of its face, in BiO, BiO₂ at 1.3 Å, BiO₂ at 2.0 Å", "Bi₂O₂Te ends, before relaxing and in one cell of its face, in Bi, O₂Te at 0.8 Å, Bi at 1.6 Å, Bi at 2.6 Å"], "other_endings": [], "bonding": "shortest distance across 2.21 Å (Bi–O, the film's atom first); contacts within 1.17 times their covalent radii and 0.7 Å of both atoms' shortest: Bi–O 2.5 per nm² at 2.21–2.23 Å", "structure": {"cell_A": [[5.869, 0.0, 0.0], [-0.127, 13.738, 0.0], [0.0, 0.0, 56.0]], "symbols": "O Bi O Bi O O Bi O Bi O O Bi O Bi O O Bi O Bi O O Bi O Bi O O Bi O Bi O O Bi O Bi O O Bi O Bi O O Bi O Bi O O Bi O Bi O O Bi O Bi O O Bi O Bi O O Bi O Bi O O Bi O Bi O O Bi O Bi O O Bi O Bi O O Bi O Bi O O Bi O Bi O O Bi O Bi O O Bi O Bi O Bi O O Te Bi Bi O O Te Bi Bi O O Te Bi Bi O O Te Bi Bi O O Te Bi Bi O O Te Bi Bi O O Te Bi Bi O O Te Bi Bi O O Te Bi Bi O O Te Bi Bi O O Te Bi Bi O O Te Bi Bi O O Te Bi Bi O O Te Bi Bi O O Te Bi Bi O O Te Bi Bi O O Te Bi Bi O O Te Bi", "substrate_atoms": 100, "positions_from_the_learned_potential_A": [[0.53, 4.81, 6.84], [2.36, 5.8, 6.91], [3.38, 4.24, 7.9], [3.43, 1.82, 8.04], [1.5, 0.03, 8.18], [1.58, 6.76, 8.65], [5.34, 4.85, 8.67], [5.31, 2.51, 8.79], [0.52, 0.86, 9.85], [2.51, 2.02, 9.91], [3.86, 5.47, 10.86], [1.96, 4.39, 10.96], [0.96, 6.01, 12.06], [3.81, 1.53, 12.07], [0.05, 3.36, 12.19], [2.82, 3.51, 12.7], [4.93, 5.33, 12.81], [1.91, 0.86, 12.83], [0.92, 2.51, 13.95], [4.84, 1.42, 14.06], [0.41, 4.86, 14.85], [2.35, 5.94, 14.97], [3.35, 4.29, 16.09], [3.49, 1.9, 16.1], [1.38, 0.08, 16.22], [1.49, 6.79, 16.73], [5.25, 4.97, 16.84], [5.39, 2.58, 16.86], [0.52, 0.93, 17.98], [2.47, 2.01, 18.09], [3.9, 5.45, 18.88], [1.96, 4.36, 18.99], [0.96, 6.01, 20.12], [3.81, 1.53, 20.13], [0.05, 3.36, 20.24], [2.82, 3.51, 20.76], [4.92, 5.34, 20.85], [1.9, 0.85, 20.88], [0.89, 2.49, 21.98], [4.79, 1.47, 22.16], [0.48, 4.8, 23.05], [2.41, 5.95, 23.16], [3.46, 4.29, 24.18], [3.29, 2.01, 24.23], [1.23, 0.06, 24.19], [1.51, 6.83, 24.87], [5.35, 5.0, 24.97], [5.08, 2.46, 25.28], [0.15, 0.72, 25.99], [1.91, 2.15, 26.0], [3.4, 11.68, 6.84], [5.23, 12.67, 6.91], [0.39, 11.11, 7.9], [0.43, 8.69, 8.04], [4.37, 6.9, 8.18], [4.45, 13.62, 8.65], [2.34, 11.72, 8.67], [2.31, 9.38, 8.79], [3.39, 7.73, 9.85], [5.38, 8.89, 9.91], [0.86, 12.34, 10.86], [4.83, 11.26, 10.96], [3.83, 12.88, 12.06], [0.82, 8.4, 12.07], [2.92, 10.22, 12.19], [5.69, 10.38, 12.7], [1.93, 12.2, 12.81], [4.78, 7.73, 12.83], [3.79, 9.38, 13.95], [1.84, 8.29, 14.06], [3.28, 11.73, 14.85], [5.22, 12.81, 14.97], [0.35, 11.16, 16.09], [0.49, 8.77, 16.1], [4.26, 6.95, 16.22], [4.36, 13.66, 16.73], [2.25, 11.84, 16.84], [2.4, 9.44, 16.86], [3.39, 7.8, 17.98], [5.34, 8.88, 18.09], [0.9, 12.32, 18.88], [4.83, 11.23, 18.99], [3.83, 12.88, 20.12], [0.82, 8.4, 20.13], [2.92, 10.22, 20.24], [5.69, 10.38, 20.76], [1.92, 12.2, 20.84], [4.79, 7.71, 20.88], [3.8, 9.36, 21.98], [1.88, 8.29, 22.12], [3.28, 11.64, 22.97], [5.23, 12.82, 22.96], [0.43, 11.16, 23.99], [0.53, 8.83, 24.14], [4.33, 6.89, 24.43], [4.18, 13.61, 24.66], [2.31, 11.9, 24.83], [2.38, 9.5, 25.07], [3.44, 7.92, 26.16], [5.35, 9.09, 26.04], [1.09, 11.56, 49.16], [2.51, 6.37, 48.77], [5.67, 6.36, 48.77], [4.04, 9.98, 48.9], [1.15, 7.99, 48.02], [4.09, 5.83, 47.31], [5.58, 7.62, 46.32], [2.56, 7.61, 46.31], [1.1, 11.02, 46.3], [4.07, 9.19, 45.59], [1.13, 7.07, 44.53], [2.59, 8.72, 43.77], [5.53, 8.72, 43.77], [4.09, 5.29, 43.78], [1.13, 10.36, 42.99], [4.06, 8.2, 41.98], [5.52, 9.85, 41.22], [2.58, 9.85, 41.22], [1.14, 6.42, 41.23], [4.05, 11.49, 40.44], [1.11, 9.33, 39.43], [2.57, 10.98, 38.67], [5.51, 10.97, 38.67], [4.07, 7.54, 38.68], [1.17, 5.75, 37.89], [4.03, 10.46, 36.88], [5.56, 5.24, 36.12], [2.63, 5.23, 36.12], [1.12, 8.67, 36.12], [4.1, 6.87, 35.33], [1.09, 11.59, 34.33], [2.61, 6.37, 33.56], [5.55, 6.36, 33.57], [4.05, 9.8, 33.57], [1.04, 8.04, 32.79], [3.99, 5.87, 31.8], [5.51, 7.47, 31.11], [2.49, 7.46, 31.0], [1.02, 10.95, 31.02], [3.6, 9.29, 30.04], [0.87, 6.98, 29.38], [2.15, 8.67, 28.48], [5.23, 8.55, 28.66], [3.94, 11.98, 28.29], [0.45, 10.11, 27.73], [1.15, 4.69, 49.16], [2.44, 13.24, 48.77], [5.61, 13.23, 48.77], [4.1, 3.11, 48.9], [1.21, 1.12, 48.02], [4.02, 12.7, 47.31], [5.65, 0.75, 46.32], [2.62, 0.74, 46.31], [1.17, 4.15, 46.3], [4.13, 2.32, 45.59], [1.2, 0.2, 44.53], [2.66, 1.85, 43.77], [5.59, 1.85, 43.77], [4.02, 12.16, 43.78], [1.19, 3.49, 42.99], [4.12, 1.33, 41.98], [5.58, 2.98, 41.22], [2.65, 2.98, 41.22], [1.08, 13.29, 41.23], [4.12, 4.62, 40.44], [1.17, 2.46, 39.43], [2.64, 4.11, 38.67], [5.57, 4.1, 38.67], [4.13, 0.68, 38.68], [1.11, 12.62, 37.89], [4.1, 3.59, 36.88], [5.5, 12.11, 36.12], [2.56, 12.1, 36.12], [1.19, 1.8, 36.12], [4.16, 0.01, 35.33], [1.15, 4.72, 34.33], [2.55, 13.24, 33.56], [5.49, 13.23, 33.57], [4.11, 2.93, 33.57], [1.34, 1.19, 32.8], [4.11, 12.72, 31.81], [5.72, 0.59, 30.98], [2.75, 0.62, 31.09], [1.23, 4.09, 31.05], [4.51, 2.34, 30.02], [1.46, 0.11, 29.39], [2.88, 1.73, 28.62], [0.13, 1.8, 28.48], [4.19, 5.16, 28.26], [1.69, 3.31, 27.83]], "relaxed_positions_A": [[0.53, 4.81, 6.84], [2.36, 5.8, 6.91], [3.38, 4.24, 7.9], [3.43, 1.82, 8.04], [1.5, 0.03, 8.18], [1.58, 6.76, 8.65], [5.34, 4.85, 8.67], [5.31, 2.51, 8.79], [0.52, 0.86, 9.85], [2.51, 2.02, 9.91], [3.86, 5.47, 10.86], [1.96, 4.39, 10.96], [0.96, 6.01, 12.06], [3.81, 1.53, 12.07], [0.05, 3.36, 12.19], [2.82, 3.51, 12.7], [4.93, 5.33, 12.81], [1.91, 0.86, 12.83], [0.92, 2.51, 13.95], [4.84, 1.42, 14.06], [0.41, 4.86, 14.85], [2.35, 5.94, 14.97], [3.35, 4.29, 16.09], [3.49, 1.9, 16.1], [1.38, 0.08, 16.22], [1.49, 6.79, 16.73], [5.25, 4.97, 16.84], [5.39, 2.58, 16.86], [0.52, 0.93, 17.98], [2.47, 2.01, 18.09], [3.9, 5.45, 18.88], [1.96, 4.36, 18.99], [0.96, 6.01, 20.12], [3.81, 1.53, 20.13], [0.05, 3.36, 20.24], [2.82, 3.51, 20.76], [4.93, 5.33, 20.86], [1.89, 0.86, 20.86], [0.88, 2.47, 21.99], [4.79, 1.47, 22.13], [0.46, 4.82, 23.02], [2.4, 5.94, 23.15], [3.44, 4.3, 24.19], [3.28, 2.01, 24.25], [1.21, 0.08, 24.15], [1.5, 6.83, 24.85], [5.34, 5.01, 24.97], [5.07, 2.45, 25.28], [0.15, 0.72, 25.98], [1.92, 2.12, 25.99], [3.4, 11.68, 6.84], [5.23, 12.67, 6.91], [0.39, 11.11, 7.9], [0.43, 8.69, 8.04], [4.37, 6.9, 8.18], [4.45, 13.62, 8.65], [2.34, 11.72, 8.67], [2.31, 9.38, 8.79], [3.39, 7.73, 9.85], [5.38, 8.89, 9.91], [0.86, 12.34, 10.86], [4.83, 11.26, 10.96], [3.83, 12.88, 12.06], [0.82, 8.4, 12.07], [2.92, 10.22, 12.19], [5.69, 10.38, 12.7], [1.93, 12.2, 12.81], [4.78, 7.73, 12.83], [3.79, 9.38, 13.95], [1.84, 8.29, 14.06], [3.28, 11.73, 14.85], [5.22, 12.81, 14.97], [0.35, 11.16, 16.09], [0.49, 8.77, 16.1], [4.26, 6.95, 16.22], [4.36, 13.66, 16.73], [2.25, 11.84, 16.84], [2.4, 9.44, 16.86], [3.39, 7.8, 17.98], [5.34, 8.88, 18.09], [0.9, 12.32, 18.88], [4.83, 11.23, 18.99], [3.83, 12.88, 20.12], [0.82, 8.4, 20.13], [2.92, 10.22, 20.24], [5.69, 10.38, 20.76], [1.92, 12.19, 20.85], [4.79, 7.72, 20.87], [3.79, 9.35, 22.0], [1.87, 8.29, 22.1], [3.26, 11.64, 22.95], [5.22, 12.82, 22.95], [0.41, 11.17, 24.0], [0.52, 8.82, 24.14], [4.31, 6.89, 24.41], [4.17, 13.61, 24.64], [2.3, 11.9, 24.82], [2.39, 9.49, 25.02], [3.45, 7.94, 26.16], [5.37, 9.07, 26.04], [1.09, 11.55, 49.16], [2.5, 6.36, 48.77], [5.66, 6.35, 48.77], [4.03, 9.97, 48.89], [1.15, 7.98, 48.02], [4.08, 5.82, 47.3], [5.58, 7.61, 46.32], [2.55, 7.6, 46.31], [1.1, 11.01, 46.3], [4.07, 9.18, 45.59], [1.13, 7.06, 44.53], [2.59, 8.71, 43.77], [5.52, 8.71, 43.77], [4.08, 5.28, 43.78], [1.12, 10.35, 42.99], [4.05, 8.19, 41.98], [5.51, 9.84, 41.22], [2.58, 9.83, 41.22], [1.14, 6.41, 41.23], [4.05, 11.48, 40.44], [1.11, 9.32, 39.43], [2.57, 10.97, 38.67], [5.5, 10.96, 38.67], [4.06, 7.53, 38.67], [1.17, 5.74, 37.88], [4.03, 10.45, 36.88], [5.56, 5.23, 36.11], [2.62, 5.22, 36.12], [1.12, 8.66, 36.12], [4.09, 6.86, 35.33], [1.08, 11.58, 34.33], [2.61, 6.36, 33.56], [5.55, 6.35, 33.56], [4.04, 9.79, 33.57], [1.0, 8.04, 32.79], [3.96, 5.85, 31.81], [5.49, 7.47, 31.09], [2.47, 7.45, 30.99], [1.01, 10.94, 30.99], [3.62, 9.24, 30.05], [0.87, 6.96, 29.37], [2.15, 8.65, 28.49], [5.24, 8.54, 28.64], [3.94, 11.99, 28.25], [0.47, 10.11, 27.76], [1.15, 4.68, 49.16], [2.44, 13.23, 48.77], [5.6, 13.22, 48.77], [4.09, 3.1, 48.89], [1.21, 1.11, 48.02], [4.02, 12.69, 47.3], [5.64, 0.74, 46.32], [2.61, 0.73, 46.31], [1.16, 4.14, 46.3], [4.13, 2.31, 45.59], [1.19, 0.19, 44.53], [2.65, 1.84, 43.77], [5.59, 1.84, 43.77], [4.02, 12.15, 43.78], [1.19, 3.48, 42.99], [4.11, 1.32, 41.98], [5.58, 2.97, 41.22], [2.64, 2.97, 41.22], [1.07, 13.27, 41.23], [4.11, 4.61, 40.44], [1.17, 2.45, 39.43], [2.63, 4.1, 38.67], [5.57, 4.09, 38.67], [4.13, 0.66, 38.67], [1.1, 12.6, 37.88], [4.09, 3.58, 36.88], [5.49, 12.1, 36.11], [2.56, 12.09, 36.12], [1.18, 1.79, 36.12], [4.15, -0.01, 35.33], [1.15, 4.71, 34.33], [2.55, 13.22, 33.56], [5.48, 13.22, 33.56], [4.1, 2.92, 33.57], [1.37, 1.19, 32.81], [4.14, 12.7, 31.82], [5.73, 0.58, 30.97], [2.75, 0.61, 31.07], [1.23, 4.08, 31.02], [4.5, 2.3, 30.03], [1.46, 0.09, 29.39], [2.86, 1.73, 28.62], [0.11, 1.78, 28.48], [4.17, 5.18, 28.22], [1.68, 3.3, 27.84]], "largest_force_eV_per_A": 0.035}, "notes_on_the_results": {"warnings": ["The slab of Bi₂O₂Te carries a field, by which its levels are put 0.21 eV lower at the interface than in its middle. The values are less sure for that.", "Spin–orbit coupling may close or invert Bi₂O₂Te's gap, so its edges may be out by a few tenths of an eV.", "The comparison with measurements had no search of the whole zone, and took every spin–orbit shift from r²SCAN, so it doesn't test how the edges of Bi₂O₃ and Bi₂O₂Te are found here."], "why_null": "Values of bare_ionisation_energy_eV and bare_electron_affinity_eV that aren't known to be sound are left out."}, "run_times": ["structure search with the learned potential PET-MAD and D3 (190 atoms): 360 s on 16 vCPUs (AMD EPYC).", "r²SCAN+rVV10 potentials and edges of a bulk crystal in our DFT code, 2 runs (5 to 20 atoms): 5 to 8 s each on 16 vCPUs (AMD EPYC, Intel Xeon).", "HSE06 band edges of a bulk crystal in our DFT code (20 atoms): 19 s on 60 vCPUs (Intel Xeon).", "HSE06 band edges of a bulk crystal in our DFT code (5 atoms): 6 s on 16 vCPUs (AMD EPYC).", "r²SCAN+rVV10 relaxation of a slab in our DFT code, 3 runs (90 to 190 atoms): 105 to 1,888 s each on 16 vCPUs (Intel Xeon).", "r²SCAN+rVV10 single point of a slab in our DFT code, 3 runs (90 to 190 atoms): 76 to 431 s each on 16 vCPUs (Intel Xeon).", "HSE06 band edges of Bi₂O₃, at listed points and over the zone, in our DFT code (20 atoms): 18 s on 16 vCPUs (AMD EPYC).", "HSE06 band edges of Bi₂O₃ over the zone, without and with spin–orbit coupling, each started from r²SCAN, in our DFT code (20 atoms): 169 s on 16 vCPUs (Intel Xeon).", "HSE06 band edges of Bi₂O₂Te, at listed points and over the zone, in our DFT code (5 atoms): 12 s on 16 vCPUs (AMD EPYC).", "HSE06 band edges of Bi₂O₂Te over the zone, without and with spin–orbit coupling, each started from r²SCAN, in our DFT code (5 atoms): 234 s on 16 vCPUs (Intel Xeon)."]}